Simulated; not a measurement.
{"series": "Thermal ALD from Ru(dmbd)(CO)3 and O2", "what_changes": "the film or its face", "about": "These values are gathered from the members' own records, and the series may have further members that aren't given here. A pair of members is compared in the methods that have both. The methods disagree on it if two put it in opposite orders, each by more than any stated margin, and it's otherwise too close to tell if one is within that margin. Signs are counted likewise. A percentage is null where the mean size is within the margin. Agreement between methods doesn't show that they're right.", "quantities": [{"quantity": "the lowest temperature at which the film grows, limited or not, in K", "methods_and_checks": ["Our own mean-field simulations of thermal ALD on one face of the film, every 25 °C from 50 to 650 °C, with rate constants from plane-wave DFT: rev-vdW-DF2's structures and vibrations, and each functional's single points. Doses are 10 Pa of the precursor for 2 s and 100 Pa of each co-reactant for 10 s. optB88-vdW is close kin to rev-vdW-DF2, and RPBE has no dispersion, which can give a molecule a false barrier to landing. The model has only the film's own surface and buries free carbon only where a quantity says so, so it can miss the decomposition that ends a real window. It assumes that by-products never return, so that an uphill cycle can run, that a dose of Si or B limits itself, and that just one layer of a compound film can react in a cycle, and mixes freely. It also assumes that H and a co-reactant's own species don't crowd the precursor's, though in DFT's layers they do. Many windows rest on that, so a note gives rev-vdW-DF2's value with shared crowding where it differs. Each cycle has its own list of steps, whose choice can change a carbon-bearing precursor's growth hundreds of times, and decide whether there is any. A full layer can jam, since a step's products need their whole size in it, which can give a false lack of growth. Growth can be very sensitive to those sizes: making one residue 7% smaller cut one cycle's a hundredfold, and giving fragments that differ only in H their own sizes, in place of one, moved some onsets by over 200 K, in several functionals alike. Growth counts as the film's where it's near its composition, the precursor doesn't go on depositing with its residues, and no one foreign solid stays favoured, with over one atom a nm² of its foreign elements on the face, through all the doses (in unlimited growth, the precursor's) of the last cycle, or of most of the last ones where they swing. One usually is after some dose, so a real film may be impure. Growth doesn't count as self-limited where a longer dose of the precursor, or of a co-reactant with Al or Zn, was found to raise the deposit steeply, to several layers. All four functionals put every checked deposition from a halide, a carbonyl or RuO4 too far uphill, by about half of its enthalpy's mean size, so a lack of growth, or etching, may be false even where they agree. This model missed our pass mark against published processes (70% of each outcome right, and temperatures within 50 K, better than guessing their median and 75% in order). So did an earlier version, whose cases guided its changes. It ran at its own doses, on flat faces, and is fitted to no case, but wasn't built blind to any. Growth counted, self-limited or not, at any temperature that the paper tried, unless one foreign solid stayed favoured. The figures are rev-vdW-DF2's. Its new cases are too few for a pass. Of 6 processes that grew the metal, it grew it in 3, but all of those are just old cases with one more dose. In 6 that grew an oxide or a nitride, it grew no metal, but nothing else either. For 7 precursors, its temperatures of decomposition were a mean 219 K from the published ones (42% of the absolute temperature; +162 K with its sign), or 120 K (23%; +40 K) if their carbon can become graphite, against 85 K for guessing their median. Many of the published ones are only upper bounds, and one is disputed. On the old cases, which are no test of the changes, it grew the metal in 19 of the 24 that did (RPBE in 4, and rev-vdW-DF2 in 2 if every adsorbate crowds every other), and wrongly in 3 of the 11 that didn't. It was off by 78 K (16%; +58 K) in 18 lowest reported temperatures of growth, against 47 K for guessing, and by 267 K (50%; +255 K) in 8 of decomposition, or 126 K (24%; +37 K) with graphite, against 86 K. Temperatures outside 50 to 650 °C count as those ends, and without graphite 9 of the 15 precursors didn't decompose below 650 °C. Most of the processes that grew the metal burn the ligands of Ru, Rh or Ir, and none confirms the model's growth from a chloride, or of a silicide or an aluminide. The model also missed our pass mark on published processes for Co, Cu, Ni, Pt, W and four nitrides, with no silicide or aluminide among them. They were listed beforehand, but the model was then changed after runs on closely related cycles, and a few weren't calculated. In rev-vdW-DF2 it grew the metal in 13 of 15 that did (7 if every adsorbate crowds every other, and 4 in RPBE), though two of those were only a Cu precursor's own decomposition. The count stayed at 13 until more of nitrogen's steps were added, which made it 14, but that came after these results had been seen, so the gain is no test. It grew the metal in just 2 of 12 more that had been set aside as poorer tests. It grew a conducting nitride in 2 of 10 that did, and only from 450 °C. Of 28 that gave an oxide, another nitride or nothing, it wrongly grew the conductor in 11 (4 with that crowding), and nothing in 14. With O₂ or O₃ as the only co-reactant, all 12 processes of Co, Cu, Ni and W really gave oxides, but it gave the metal in 7. It was off by a mean 122 K (23% of the absolute temperature; +89 K with its sign) in 11 lowest reported temperatures of growth, most of all on the nitrides, against 79 K for guessing their median. In 11 temperatures of decomposition, many only bounds and none on Cu or Ni, it was off by 264 K (51%; +264 K), or 135 K (26%; +84 K) with graphite, against 66 K. Those figures count as 650 °C the 2 that didn't grow below that, and the 7 that didn't decompose (1 with graphite)."], "members": [{"member": "Ru(0001)", "note": "With shared crowding, none. The cycles already deposit from 473 K in optB88-vdW (solid RuO2), and only the favouring of that solid keeps this from counting. How much of it would form wasn't calculated. At 325 °C rev-vdW-DF2 favours solid C after Ru(dmbd)(CO)3, by 1.00 eV an atom; and RuO2 after O2, by 0.66 eV an atom. The model keeps such atoms on top, for another dose to remove, so a real film may be less pure, or that solid. The precursor's carbon has no sink in the model's main runs, so any that stays shuts the face, and limits the growth by assumption. A lack of deposition by the precursor alone, or a window's upper end, is therefore no sign that it's stable. In the other limit, if its carbon can also become graphite with no barrier, which may be too easy, the precursor alone first goes on depositing at 275 °C in rev-vdW-DF2. Only bare C atoms and chains become graphite, so any other fragments can jam the face, and delay that by over 100 K. RuO2 leaves as fast as its vapour pressure in the model allows at 500 °C in RPBE. That rate is an upper bound, and the pressure can be several powers of ten off, so any etching, onset or end of growth there is unsure. At 250 °C in rev-vdW-DF2 the cycles don't settle, but swing, and their mean is given. Such swings need the model's uniform layer, and may not be real.", "rev-vdW-DF2": 448.0, "r²SCAN+rVV10": 473.0, "optB88-vdW": 498.0, "RPBE": 473.0}, {"member": "Ru(10-11)", "note": "With shared crowding, none. At 300 °C rev-vdW-DF2 favours solid C after Ru(dmbd)(CO)3, by 0.75 eV an atom; and RuO2 after O2, by 0.68 eV an atom. The model keeps such atoms on top, for another dose to remove, so a real film may be less pure, or that solid. As the precursor lands, a ligand already lets go of much of its hold on the metal, so its binding includes that, and its first barriers aren't those of the whole molecule. Whether a search finds such a form is partly chance, and can make similar precursors' binding differ by over 2 eV. The precursor's carbon has no sink in the model's main runs, so any that stays shuts the face, and limits the growth by assumption. A lack of deposition by the precursor alone, or a window's upper end, is therefore no sign that it's stable. In the other limit, if its carbon can also become graphite with no barrier, which may be too easy, the precursor alone first goes on depositing at 275 °C in rev-vdW-DF2. Only bare C atoms and chains become graphite, so any other fragments can jam the face, and delay that by over 100 K. RuO3 leaves as fast as its vapour pressure in the model allows at 625 to 650 °C in r²SCAN+rVV10. That rate is an upper bound, and the pressure can be several powers of ten off, so any etching, onset or end of growth there is unsure. Near or below the simulated amounts of O*, DFT's layers rebuild the face or react, so their saturation is unsure, and a real face may go on reacting.", "rev-vdW-DF2": 348.0, "r²SCAN+rVV10": 373.0, "optB88-vdW": 373.0, "RPBE": 448.0}, {"member": "Ru(10-15)", "note": "With shared crowding, none. The cycles already deposit from 473 K in r²SCAN+rVV10 (solid RuO2), and only the favouring of that solid keeps this from counting. How much of it would form wasn't calculated. At 300 °C rev-vdW-DF2 favours solid C after Ru(dmbd)(CO)3, by 0.77 eV an atom; and RuO2 after O2, by 0.68 eV an atom. The model keeps such atoms on top, for another dose to remove, so a real film may be less pure, or that solid. In the model all sites are alike, and each fragment and top has the best place that was found, so on this face every site can act as the step's edge, and the terraces have no paths of their own. As the precursor lands, a ligand already lets go of much of its hold on the metal, so its binding includes that, and its first barriers aren't those of the whole molecule. Whether a search finds such a form is partly chance, and can make similar precursors' binding differ by over 2 eV. The precursor's carbon has no sink in the model's main runs, so any that stays shuts the face, and limits the growth by assumption. A lack of deposition by the precursor alone, or a window's upper end, is therefore no sign that it's stable. In the other limit, if its carbon can also become graphite with no barrier, which may be too easy, the precursor alone first goes on depositing at 200 °C in rev-vdW-DF2. Only bare C atoms and chains become graphite, so any other fragments can jam the face, and delay that by over 100 K. RuO2 or RuO3 leaves as fast as its vapour pressure in the model allows at 550 to 650 °C in rev-vdW-DF2; 600 to 650 °C in r²SCAN+rVV10; 525 to 650 °C in optB88-vdW; 400 to 575 °C in RPBE. That rate is an upper bound, and the pressure can be several powers of ten off, so any etching, onset or end of growth there is unsure. Growth counts as self-limited at 275 °C in RPBE, though it's unlimited at a lower temperature. Only thresholds tell the two apart, so it may still rise in step with the dose. At 175 °C in rev-vdW-DF2; 200 °C in r²SCAN+rVV10; 175 °C in optB88-vdW the cycles don't settle, but swing, and their mean is given. Such swings need the model's uniform layer, and may not be real. Up to 400 °C the film is etched as RuO4 in only some functionals (300 to 400 °C in RPBE), so that may be their error. Near or below the simulated amounts of O*, DFT's layers rebuild the face or react, so their saturation is unsure, and a real face may go on reacting.", "rev-vdW-DF2": 373.0, "r²SCAN+rVV10": 498.0, "optB88-vdW": 398.0, "RPBE": 398.0}], "agreement": {"margin": 25.0, "all methods but RPBE": {"on_each_member's_sign": {"agree": 3, "disagree": 0}, "on_each_pair's_order": {"agree": 1, "disagree": 0, "too_close_to_tell": 2}}, "all methods": {"on_each_member's_sign": {"agree": 3, "disagree": 0}, "on_each_pair's_order": {"agree": 0, "disagree": 1, "too_close_to_tell": 2}}, "r²SCAN+rVV10 against rev-vdW-DF2": {"on_each_member's_sign": {"agree": 3, "disagree": 0}, "on_each_pair's_order": {"agree": 1, "disagree": 0, "too_close_to_tell": 2}, "mean_difference": 58.3, "mean_absolute_difference_as_percent_of_the_mean_size": 15.0, "mean_absolute_difference_in_changes_between_members_as_percent_of_their_mean_size": 100.0}, "optB88-vdW against rev-vdW-DF2": {"on_each_member's_sign": {"agree": 3, "disagree": 0}, "on_each_pair's_order": {"agree": 2, "disagree": 0, "too_close_to_tell": 1}, "mean_difference": 33.3, "mean_absolute_difference_as_percent_of_the_mean_size": 8.6, "mean_absolute_difference_in_changes_between_members_as_percent_of_their_mean_size": 25.0}, "RPBE against rev-vdW-DF2": {"on_each_member's_sign": {"agree": 3, "disagree": 0}, "on_each_pair's_order": {"agree": 1, "disagree": 0, "too_close_to_tell": 2}, "mean_difference": 50.0, "mean_absolute_difference_as_percent_of_the_mean_size": 12.8, "mean_absolute_difference_in_changes_between_members_as_percent_of_their_mean_size": 75.0}}}, {"quantity": "the lowest temperature at which one dose of the precursor by itself leaves a C atom a nm² in broken ligands, in K", "methods_and_checks": ["Our own mean-field simulations of thermal ALD on one face of the film, every 25 °C from 50 to 650 °C, with rate constants from plane-wave DFT: rev-vdW-DF2's structures and vibrations, and each functional's single points. Doses are 10 Pa of the precursor for 2 s and 100 Pa of each co-reactant for 10 s. optB88-vdW is close kin to rev-vdW-DF2, and RPBE has no dispersion, which can give a molecule a false barrier to landing. The model has only the film's own surface and buries free carbon only where a quantity says so, so it can miss the decomposition that ends a real window. It assumes that by-products never return, so that an uphill cycle can run, that a dose of Si or B limits itself, and that just one layer of a compound film can react in a cycle, and mixes freely. It also assumes that H and a co-reactant's own species don't crowd the precursor's, though in DFT's layers they do. Many windows rest on that, so a note gives rev-vdW-DF2's value with shared crowding where it differs. Each cycle has its own list of steps, whose choice can change a carbon-bearing precursor's growth hundreds of times, and decide whether there is any. A full layer can jam, since a step's products need their whole size in it, which can give a false lack of growth. Growth can be very sensitive to those sizes: making one residue 7% smaller cut one cycle's a hundredfold, and giving fragments that differ only in H their own sizes, in place of one, moved some onsets by over 200 K, in several functionals alike. Growth counts as the film's where it's near its composition, the precursor doesn't go on depositing with its residues, and no one foreign solid stays favoured, with over one atom a nm² of its foreign elements on the face, through all the doses (in unlimited growth, the precursor's) of the last cycle, or of most of the last ones where they swing. One usually is after some dose, so a real film may be impure. Growth doesn't count as self-limited where a longer dose of the precursor, or of a co-reactant with Al or Zn, was found to raise the deposit steeply, to several layers. All four functionals put every checked deposition from a halide, a carbonyl or RuO4 too far uphill, by about half of its enthalpy's mean size, so a lack of growth, or etching, may be false even where they agree. This model missed our pass mark against published processes (70% of each outcome right, and temperatures within 50 K, better than guessing their median and 75% in order). So did an earlier version, whose cases guided its changes. It ran at its own doses, on flat faces, and is fitted to no case, but wasn't built blind to any. Growth counted, self-limited or not, at any temperature that the paper tried, unless one foreign solid stayed favoured. The figures are rev-vdW-DF2's. Its new cases are too few for a pass. Of 6 processes that grew the metal, it grew it in 3, but all of those are just old cases with one more dose. In 6 that grew an oxide or a nitride, it grew no metal, but nothing else either. For 7 precursors, its temperatures of decomposition were a mean 219 K from the published ones (42% of the absolute temperature; +162 K with its sign), or 120 K (23%; +40 K) if their carbon can become graphite, against 85 K for guessing their median. Many of the published ones are only upper bounds, and one is disputed. On the old cases, which are no test of the changes, it grew the metal in 19 of the 24 that did (RPBE in 4, and rev-vdW-DF2 in 2 if every adsorbate crowds every other), and wrongly in 3 of the 11 that didn't. It was off by 78 K (16%; +58 K) in 18 lowest reported temperatures of growth, against 47 K for guessing, and by 267 K (50%; +255 K) in 8 of decomposition, or 126 K (24%; +37 K) with graphite, against 86 K. Temperatures outside 50 to 650 °C count as those ends, and without graphite 9 of the 15 precursors didn't decompose below 650 °C. Most of the processes that grew the metal burn the ligands of Ru, Rh or Ir, and none confirms the model's growth from a chloride, or of a silicide or an aluminide. The model also missed our pass mark on published processes for Co, Cu, Ni, Pt, W and four nitrides, with no silicide or aluminide among them. They were listed beforehand, but the model was then changed after runs on closely related cycles, and a few weren't calculated. In rev-vdW-DF2 it grew the metal in 13 of 15 that did (7 if every adsorbate crowds every other, and 4 in RPBE), though two of those were only a Cu precursor's own decomposition. The count stayed at 13 until more of nitrogen's steps were added, which made it 14, but that came after these results had been seen, so the gain is no test. It grew the metal in just 2 of 12 more that had been set aside as poorer tests. It grew a conducting nitride in 2 of 10 that did, and only from 450 °C. Of 28 that gave an oxide, another nitride or nothing, it wrongly grew the conductor in 11 (4 with that crowding), and nothing in 14. With O₂ or O₃ as the only co-reactant, all 12 processes of Co, Cu, Ni and W really gave oxides, but it gave the metal in 7. It was off by a mean 122 K (23% of the absolute temperature; +89 K with its sign) in 11 lowest reported temperatures of growth, most of all on the nitrides, against 79 K for guessing their median. In 11 temperatures of decomposition, many only bounds and none on Cu or Ni, it was off by 264 K (51%; +264 K), or 135 K (26%; +84 K) with graphite, against 66 K. Those figures count as 650 °C the 2 that didn't grow below that, and the 7 that didn't decompose (1 with graphite)."], "members": [{"member": "Ru(0001)", "note": "Perhaps lower in rev-vdW-DF2, r²SCAN+rVV10, optB88-vdW and RPBE. The precursor's carbon has no sink in the model's main runs, so any that stays shuts the face, and limits the growth by assumption. A lack of deposition by the precursor alone, or a window's upper end, is therefore no sign that it's stable. In the other limit, if its carbon can also become graphite with no barrier, which may be too easy, the precursor alone first goes on depositing at 275 °C in rev-vdW-DF2. Only bare C atoms and chains become graphite, so any other fragments can jam the face, and delay that by over 100 K.", "rev-vdW-DF2": 323.0, "r²SCAN+rVV10": 323.0, "optB88-vdW": 323.0, "RPBE": 323.0}, {"member": "Ru(10-11)", "note": "Perhaps lower in rev-vdW-DF2, r²SCAN+rVV10, optB88-vdW and RPBE. As the precursor lands, a ligand already lets go of much of its hold on the metal, so its binding includes that, and its first barriers aren't those of the whole molecule. Whether a search finds such a form is partly chance, and can make similar precursors' binding differ by over 2 eV. The precursor's carbon has no sink in the model's main runs, so any that stays shuts the face, and limits the growth by assumption. A lack of deposition by the precursor alone, or a window's upper end, is therefore no sign that it's stable. In the other limit, if its carbon can also become graphite with no barrier, which may be too easy, the precursor alone first goes on depositing at 275 °C in rev-vdW-DF2. Only bare C atoms and chains become graphite, so any other fragments can jam the face, and delay that by over 100 K. Near or below the simulated amounts of O*, DFT's layers rebuild the face or react, so their saturation is unsure, and a real face may go on reacting.", "rev-vdW-DF2": 323.0, "r²SCAN+rVV10": 323.0, "optB88-vdW": 323.0, "RPBE": 323.0}, {"member": "Ru(10-15)", "note": "Perhaps lower in rev-vdW-DF2, r²SCAN+rVV10, optB88-vdW and RPBE. In the model all sites are alike, and each fragment and top has the best place that was found, so on this face every site can act as the step's edge, and the terraces have no paths of their own. As the precursor lands, a ligand already lets go of much of its hold on the metal, so its binding includes that, and its first barriers aren't those of the whole molecule. Whether a search finds such a form is partly chance, and can make similar precursors' binding differ by over 2 eV. The precursor's carbon has no sink in the model's main runs, so any that stays shuts the face, and limits the growth by assumption. A lack of deposition by the precursor alone, or a window's upper end, is therefore no sign that it's stable. In the other limit, if its carbon can also become graphite with no barrier, which may be too easy, the precursor alone first goes on depositing at 200 °C in rev-vdW-DF2. Only bare C atoms and chains become graphite, so any other fragments can jam the face, and delay that by over 100 K. Near or below the simulated amounts of O*, DFT's layers rebuild the face or react, so their saturation is unsure, and a real face may go on reacting.", "rev-vdW-DF2": 323.0, "r²SCAN+rVV10": 323.0, "optB88-vdW": 323.0, "RPBE": 323.0}], "agreement": {"margin": 25.0, "all methods but RPBE": {"on_each_member's_sign": {"agree": 3, "disagree": 0}, "on_each_pair's_order": {"agree": 0, "disagree": 0, "too_close_to_tell": 3}}, "all methods": {"on_each_member's_sign": {"agree": 3, "disagree": 0}, "on_each_pair's_order": {"agree": 0, "disagree": 0, "too_close_to_tell": 3}}, "r²SCAN+rVV10 against rev-vdW-DF2": {"on_each_member's_sign": {"agree": 3, "disagree": 0}, "on_each_pair's_order": {"agree": 0, "disagree": 0, "too_close_to_tell": 3}, "mean_difference": 0.0, "mean_absolute_difference_as_percent_of_the_mean_size": 0.0, "mean_absolute_difference_in_changes_between_members_as_percent_of_their_mean_size": null}, "optB88-vdW against rev-vdW-DF2": {"on_each_member's_sign": {"agree": 3, "disagree": 0}, "on_each_pair's_order": {"agree": 0, "disagree": 0, "too_close_to_tell": 3}, "mean_difference": 0.0, "mean_absolute_difference_as_percent_of_the_mean_size": 0.0, "mean_absolute_difference_in_changes_between_members_as_percent_of_their_mean_size": null}, "RPBE against rev-vdW-DF2": {"on_each_member's_sign": {"agree": 3, "disagree": 0}, "on_each_pair's_order": {"agree": 0, "disagree": 0, "too_close_to_tell": 3}, "mean_difference": 0.0, "mean_absolute_difference_as_percent_of_the_mean_size": 0.0, "mean_absolute_difference_in_changes_between_members_as_percent_of_their_mean_size": null}}}, {"quantity": "the lowest temperature at which the precursor by itself goes on depositing if its carbon can also become graphite with no barrier, in K", "methods_and_checks": ["Our own mean-field simulations of thermal ALD on one face of the film, every 25 °C from 50 to 650 °C, with rate constants from plane-wave DFT: rev-vdW-DF2's structures and vibrations, and each functional's single points. Doses are 10 Pa of the precursor for 2 s and 100 Pa of each co-reactant for 10 s. optB88-vdW is close kin to rev-vdW-DF2, and RPBE has no dispersion, which can give a molecule a false barrier to landing. The model has only the film's own surface and buries free carbon only where a quantity says so, so it can miss the decomposition that ends a real window. It assumes that by-products never return, so that an uphill cycle can run, that a dose of Si or B limits itself, and that just one layer of a compound film can react in a cycle, and mixes freely. It also assumes that H and a co-reactant's own species don't crowd the precursor's, though in DFT's layers they do. Many windows rest on that, so a note gives rev-vdW-DF2's value with shared crowding where it differs. Each cycle has its own list of steps, whose choice can change a carbon-bearing precursor's growth hundreds of times, and decide whether there is any. A full layer can jam, since a step's products need their whole size in it, which can give a false lack of growth. Growth can be very sensitive to those sizes: making one residue 7% smaller cut one cycle's a hundredfold, and giving fragments that differ only in H their own sizes, in place of one, moved some onsets by over 200 K, in several functionals alike. Growth counts as the film's where it's near its composition, the precursor doesn't go on depositing with its residues, and no one foreign solid stays favoured, with over one atom a nm² of its foreign elements on the face, through all the doses (in unlimited growth, the precursor's) of the last cycle, or of most of the last ones where they swing. One usually is after some dose, so a real film may be impure. Growth doesn't count as self-limited where a longer dose of the precursor, or of a co-reactant with Al or Zn, was found to raise the deposit steeply, to several layers. All four functionals put every checked deposition from a halide, a carbonyl or RuO4 too far uphill, by about half of its enthalpy's mean size, so a lack of growth, or etching, may be false even where they agree. This model missed our pass mark against published processes (70% of each outcome right, and temperatures within 50 K, better than guessing their median and 75% in order). So did an earlier version, whose cases guided its changes. It ran at its own doses, on flat faces, and is fitted to no case, but wasn't built blind to any. Growth counted, self-limited or not, at any temperature that the paper tried, unless one foreign solid stayed favoured. The figures are rev-vdW-DF2's. Its new cases are too few for a pass. Of 6 processes that grew the metal, it grew it in 3, but all of those are just old cases with one more dose. In 6 that grew an oxide or a nitride, it grew no metal, but nothing else either. For 7 precursors, its temperatures of decomposition were a mean 219 K from the published ones (42% of the absolute temperature; +162 K with its sign), or 120 K (23%; +40 K) if their carbon can become graphite, against 85 K for guessing their median. Many of the published ones are only upper bounds, and one is disputed. On the old cases, which are no test of the changes, it grew the metal in 19 of the 24 that did (RPBE in 4, and rev-vdW-DF2 in 2 if every adsorbate crowds every other), and wrongly in 3 of the 11 that didn't. It was off by 78 K (16%; +58 K) in 18 lowest reported temperatures of growth, against 47 K for guessing, and by 267 K (50%; +255 K) in 8 of decomposition, or 126 K (24%; +37 K) with graphite, against 86 K. Temperatures outside 50 to 650 °C count as those ends, and without graphite 9 of the 15 precursors didn't decompose below 650 °C. Most of the processes that grew the metal burn the ligands of Ru, Rh or Ir, and none confirms the model's growth from a chloride, or of a silicide or an aluminide. The model also missed our pass mark on published processes for Co, Cu, Ni, Pt, W and four nitrides, with no silicide or aluminide among them. They were listed beforehand, but the model was then changed after runs on closely related cycles, and a few weren't calculated. In rev-vdW-DF2 it grew the metal in 13 of 15 that did (7 if every adsorbate crowds every other, and 4 in RPBE), though two of those were only a Cu precursor's own decomposition. The count stayed at 13 until more of nitrogen's steps were added, which made it 14, but that came after these results had been seen, so the gain is no test. It grew the metal in just 2 of 12 more that had been set aside as poorer tests. It grew a conducting nitride in 2 of 10 that did, and only from 450 °C. Of 28 that gave an oxide, another nitride or nothing, it wrongly grew the conductor in 11 (4 with that crowding), and nothing in 14. With O₂ or O₃ as the only co-reactant, all 12 processes of Co, Cu, Ni and W really gave oxides, but it gave the metal in 7. It was off by a mean 122 K (23% of the absolute temperature; +89 K with its sign) in 11 lowest reported temperatures of growth, most of all on the nitrides, against 79 K for guessing their median. In 11 temperatures of decomposition, many only bounds and none on Cu or Ni, it was off by 264 K (51%; +264 K), or 135 K (26%; +84 K) with graphite, against 66 K. Those figures count as 650 °C the 2 that didn't grow below that, and the 7 that didn't decompose (1 with graphite)."], "members": [{"member": "Ru(0001)", "note": "With shared crowding, 573 K. The precursor's carbon has no sink in the model's main runs, so any that stays shuts the face, and limits the growth by assumption. A lack of deposition by the precursor alone, or a window's upper end, is therefore no sign that it's stable. In the other limit, if its carbon can also become graphite with no barrier, which may be too easy, the precursor alone first goes on depositing at 275 °C in rev-vdW-DF2. Only bare C atoms and chains become graphite, so any other fragments can jam the face, and delay that by over 100 K.", "rev-vdW-DF2": 548.0, "r²SCAN+rVV10": 548.0, "optB88-vdW": 548.0, "RPBE": 473.0}, {"member": "Ru(10-11)", "note": "As the precursor lands, a ligand already lets go of much of its hold on the metal, so its binding includes that, and its first barriers aren't those of the whole molecule. Whether a search finds such a form is partly chance, and can make similar precursors' binding differ by over 2 eV. The precursor's carbon has no sink in the model's main runs, so any that stays shuts the face, and limits the growth by assumption. A lack of deposition by the precursor alone, or a window's upper end, is therefore no sign that it's stable. In the other limit, if its carbon can also become graphite with no barrier, which may be too easy, the precursor alone first goes on depositing at 275 °C in rev-vdW-DF2. Only bare C atoms and chains become graphite, so any other fragments can jam the face, and delay that by over 100 K. Near or below the simulated amounts of O*, DFT's layers rebuild the face or react, so their saturation is unsure, and a real face may go on reacting.", "rev-vdW-DF2": 548.0, "r²SCAN+rVV10": 548.0, "optB88-vdW": 573.0, "RPBE": 473.0}, {"member": "Ru(10-15)", "note": "With shared crowding, 448 K. In the model all sites are alike, and each fragment and top has the best place that was found, so on this face every site can act as the step's edge, and the terraces have no paths of their own. As the precursor lands, a ligand already lets go of much of its hold on the metal, so its binding includes that, and its first barriers aren't those of the whole molecule. Whether a search finds such a form is partly chance, and can make similar precursors' binding differ by over 2 eV. The precursor's carbon has no sink in the model's main runs, so any that stays shuts the face, and limits the growth by assumption. A lack of deposition by the precursor alone, or a window's upper end, is therefore no sign that it's stable. In the other limit, if its carbon can also become graphite with no barrier, which may be too easy, the precursor alone first goes on depositing at 200 °C in rev-vdW-DF2. Only bare C atoms and chains become graphite, so any other fragments can jam the face, and delay that by over 100 K. Near or below the simulated amounts of O*, DFT's layers rebuild the face or react, so their saturation is unsure, and a real face may go on reacting.", "rev-vdW-DF2": 473.0, "r²SCAN+rVV10": 498.0, "optB88-vdW": 473.0, "RPBE": 473.0}], "agreement": {"margin": 25.0, "all methods but RPBE": {"on_each_member's_sign": {"agree": 3, "disagree": 0}, "on_each_pair's_order": {"agree": 2, "disagree": 0, "too_close_to_tell": 1}}, "all methods": {"on_each_member's_sign": {"agree": 3, "disagree": 0}, "on_each_pair's_order": {"agree": 0, "disagree": 0, "too_close_to_tell": 3}}, "r²SCAN+rVV10 against rev-vdW-DF2": {"on_each_member's_sign": {"agree": 3, "disagree": 0}, "on_each_pair's_order": {"agree": 2, "disagree": 0, "too_close_to_tell": 1}, "mean_difference": 8.33, "mean_absolute_difference_as_percent_of_the_mean_size": 1.6, "mean_absolute_difference_in_changes_between_members_as_percent_of_their_mean_size": 33.3}, "optB88-vdW against rev-vdW-DF2": {"on_each_member's_sign": {"agree": 3, "disagree": 0}, "on_each_pair's_order": {"agree": 2, "disagree": 0, "too_close_to_tell": 1}, "mean_difference": 8.33, "mean_absolute_difference_as_percent_of_the_mean_size": 1.6, "mean_absolute_difference_in_changes_between_members_as_percent_of_their_mean_size": 33.3}, "RPBE against rev-vdW-DF2": {"on_each_member's_sign": {"agree": 3, "disagree": 0}, "on_each_pair's_order": {"agree": 0, "disagree": 0, "too_close_to_tell": 3}, "mean_difference": -50.0, "mean_absolute_difference_as_percent_of_the_mean_size": 9.6, "mean_absolute_difference_in_changes_between_members_as_percent_of_their_mean_size": 100.0}}}, {"quantity": "the width of the film's window of self-limited growth up to 400 °C, in K (25 for each temperature in it)", "methods_and_checks": ["Our own mean-field simulations of thermal ALD on one face of the film, every 25 °C from 50 to 650 °C, with rate constants from plane-wave DFT: rev-vdW-DF2's structures and vibrations, and each functional's single points. Doses are 10 Pa of the precursor for 2 s and 100 Pa of each co-reactant for 10 s. optB88-vdW is close kin to rev-vdW-DF2, and RPBE has no dispersion, which can give a molecule a false barrier to landing. The model has only the film's own surface and buries free carbon only where a quantity says so, so it can miss the decomposition that ends a real window. It assumes that by-products never return, so that an uphill cycle can run, that a dose of Si or B limits itself, and that just one layer of a compound film can react in a cycle, and mixes freely. It also assumes that H and a co-reactant's own species don't crowd the precursor's, though in DFT's layers they do. Many windows rest on that, so a note gives rev-vdW-DF2's value with shared crowding where it differs. Each cycle has its own list of steps, whose choice can change a carbon-bearing precursor's growth hundreds of times, and decide whether there is any. A full layer can jam, since a step's products need their whole size in it, which can give a false lack of growth. Growth can be very sensitive to those sizes: making one residue 7% smaller cut one cycle's a hundredfold, and giving fragments that differ only in H their own sizes, in place of one, moved some onsets by over 200 K, in several functionals alike. Growth counts as the film's where it's near its composition, the precursor doesn't go on depositing with its residues, and no one foreign solid stays favoured, with over one atom a nm² of its foreign elements on the face, through all the doses (in unlimited growth, the precursor's) of the last cycle, or of most of the last ones where they swing. One usually is after some dose, so a real film may be impure. Growth doesn't count as self-limited where a longer dose of the precursor, or of a co-reactant with Al or Zn, was found to raise the deposit steeply, to several layers. All four functionals put every checked deposition from a halide, a carbonyl or RuO4 too far uphill, by about half of its enthalpy's mean size, so a lack of growth, or etching, may be false even where they agree. This model missed our pass mark against published processes (70% of each outcome right, and temperatures within 50 K, better than guessing their median and 75% in order). So did an earlier version, whose cases guided its changes. It ran at its own doses, on flat faces, and is fitted to no case, but wasn't built blind to any. Growth counted, self-limited or not, at any temperature that the paper tried, unless one foreign solid stayed favoured. The figures are rev-vdW-DF2's. Its new cases are too few for a pass. Of 6 processes that grew the metal, it grew it in 3, but all of those are just old cases with one more dose. In 6 that grew an oxide or a nitride, it grew no metal, but nothing else either. For 7 precursors, its temperatures of decomposition were a mean 219 K from the published ones (42% of the absolute temperature; +162 K with its sign), or 120 K (23%; +40 K) if their carbon can become graphite, against 85 K for guessing their median. Many of the published ones are only upper bounds, and one is disputed. On the old cases, which are no test of the changes, it grew the metal in 19 of the 24 that did (RPBE in 4, and rev-vdW-DF2 in 2 if every adsorbate crowds every other), and wrongly in 3 of the 11 that didn't. It was off by 78 K (16%; +58 K) in 18 lowest reported temperatures of growth, against 47 K for guessing, and by 267 K (50%; +255 K) in 8 of decomposition, or 126 K (24%; +37 K) with graphite, against 86 K. Temperatures outside 50 to 650 °C count as those ends, and without graphite 9 of the 15 precursors didn't decompose below 650 °C. Most of the processes that grew the metal burn the ligands of Ru, Rh or Ir, and none confirms the model's growth from a chloride, or of a silicide or an aluminide. The model also missed our pass mark on published processes for Co, Cu, Ni, Pt, W and four nitrides, with no silicide or aluminide among them. They were listed beforehand, but the model was then changed after runs on closely related cycles, and a few weren't calculated. In rev-vdW-DF2 it grew the metal in 13 of 15 that did (7 if every adsorbate crowds every other, and 4 in RPBE), though two of those were only a Cu precursor's own decomposition. The count stayed at 13 until more of nitrogen's steps were added, which made it 14, but that came after these results had been seen, so the gain is no test. It grew the metal in just 2 of 12 more that had been set aside as poorer tests. It grew a conducting nitride in 2 of 10 that did, and only from 450 °C. Of 28 that gave an oxide, another nitride or nothing, it wrongly grew the conductor in 11 (4 with that crowding), and nothing in 14. With O₂ or O₃ as the only co-reactant, all 12 processes of Co, Cu, Ni and W really gave oxides, but it gave the metal in 7. It was off by a mean 122 K (23% of the absolute temperature; +89 K with its sign) in 11 lowest reported temperatures of growth, most of all on the nitrides, against 79 K for guessing their median. In 11 temperatures of decomposition, many only bounds and none on Cu or Ni, it was off by 264 K (51%; +264 K), or 135 K (26%; +84 K) with graphite, against 66 K. Those figures count as 650 °C the 2 that didn't grow below that, and the 7 that didn't decompose (1 with graphite)."], "members": [{"member": "Ru(0001)", "note": "With shared crowding, 0 K. The precursor's own deposition leaves 25 K of rev-vdW-DF2's window if its carbon can also become graphite with no barrier. At 325 °C rev-vdW-DF2 favours solid C after Ru(dmbd)(CO)3, by 1.00 eV an atom; and RuO2 after O2, by 0.66 eV an atom. The model keeps such atoms on top, for another dose to remove, so a real film may be less pure, or that solid. The precursor's carbon has no sink in the model's main runs, so any that stays shuts the face, and limits the growth by assumption. A lack of deposition by the precursor alone, or a window's upper end, is therefore no sign that it's stable. In the other limit, if its carbon can also become graphite with no barrier, which may be too easy, the precursor alone first goes on depositing at 275 °C in rev-vdW-DF2. Only bare C atoms and chains become graphite, so any other fragments can jam the face, and delay that by over 100 K. RuO2 leaves as fast as its vapour pressure in the model allows at 500 °C in RPBE. That rate is an upper bound, and the pressure can be several powers of ten off, so any etching, onset or end of growth there is unsure. At 250 °C in rev-vdW-DF2 the cycles don't settle, but swing, and their mean is given. Such swings need the model's uniform layer, and may not be real.", "rev-vdW-DF2": 175.0, "r²SCAN+rVV10": 125.0, "optB88-vdW": 200.0, "RPBE": 225.0}, {"member": "Ru(10-11)", "note": "With shared crowding, 0 K. The precursor's own deposition leaves 100 K of rev-vdW-DF2's window if its carbon can also become graphite with no barrier. At 300 °C rev-vdW-DF2 favours solid C after Ru(dmbd)(CO)3, by 0.75 eV an atom; and RuO2 after O2, by 0.68 eV an atom. The model keeps such atoms on top, for another dose to remove, so a real film may be less pure, or that solid. As the precursor lands, a ligand already lets go of much of its hold on the metal, so its binding includes that, and its first barriers aren't those of the whole molecule. Whether a search finds such a form is partly chance, and can make similar precursors' binding differ by over 2 eV. The precursor's carbon has no sink in the model's main runs, so any that stays shuts the face, and limits the growth by assumption. A lack of deposition by the precursor alone, or a window's upper end, is therefore no sign that it's stable. In the other limit, if its carbon can also become graphite with no barrier, which may be too easy, the precursor alone first goes on depositing at 275 °C in rev-vdW-DF2. Only bare C atoms and chains become graphite, so any other fragments can jam the face, and delay that by over 100 K. RuO3 leaves as fast as its vapour pressure in the model allows at 625 to 650 °C in r²SCAN+rVV10. That rate is an upper bound, and the pressure can be several powers of ten off, so any etching, onset or end of growth there is unsure. Near or below the simulated amounts of O*, DFT's layers rebuild the face or react, so their saturation is unsure, and a real face may go on reacting.", "rev-vdW-DF2": 250.0, "r²SCAN+rVV10": 250.0, "optB88-vdW": 200.0, "RPBE": 250.0}, {"member": "Ru(10-15)", "note": "With shared crowding, 0 K. The precursor's own deposition leaves 50 K of rev-vdW-DF2's window if its carbon can also become graphite with no barrier. At 300 °C rev-vdW-DF2 favours solid C after Ru(dmbd)(CO)3, by 0.77 eV an atom; and RuO2 after O2, by 0.68 eV an atom. The model keeps such atoms on top, for another dose to remove, so a real film may be less pure, or that solid. In the model all sites are alike, and each fragment and top has the best place that was found, so on this face every site can act as the step's edge, and the terraces have no paths of their own. As the precursor lands, a ligand already lets go of much of its hold on the metal, so its binding includes that, and its first barriers aren't those of the whole molecule. Whether a search finds such a form is partly chance, and can make similar precursors' binding differ by over 2 eV. The precursor's carbon has no sink in the model's main runs, so any that stays shuts the face, and limits the growth by assumption. A lack of deposition by the precursor alone, or a window's upper end, is therefore no sign that it's stable. In the other limit, if its carbon can also become graphite with no barrier, which may be too easy, the precursor alone first goes on depositing at 200 °C in rev-vdW-DF2. Only bare C atoms and chains become graphite, so any other fragments can jam the face, and delay that by over 100 K. RuO2 or RuO3 leaves as fast as its vapour pressure in the model allows at 550 to 650 °C in rev-vdW-DF2; 600 to 650 °C in r²SCAN+rVV10; 525 to 650 °C in optB88-vdW; 400 to 575 °C in RPBE. That rate is an upper bound, and the pressure can be several powers of ten off, so any etching, onset or end of growth there is unsure. Growth counts as self-limited at 275 °C in RPBE, though it's unlimited at a lower temperature. Only thresholds tell the two apart, so it may still rise in step with the dose. At 175 °C in rev-vdW-DF2; 200 °C in r²SCAN+rVV10; 175 °C in optB88-vdW the cycles don't settle, but swing, and their mean is given. Such swings need the model's uniform layer, and may not be real. Up to 400 °C the film is etched as RuO4 in only some functionals (300 to 400 °C in RPBE), so that may be their error. Near or below the simulated amounts of O*, DFT's layers rebuild the face or react, so their saturation is unsure, and a real face may go on reacting.", "rev-vdW-DF2": 250.0, "r²SCAN+rVV10": 200.0, "optB88-vdW": 250.0, "RPBE": 25.0}], "agreement": {"margin": 25.0, "all methods but RPBE": {"on_each_member's_sign": {"agree": 3, "disagree": 0}, "on_each_pair's_order": {"agree": 1, "disagree": 1, "too_close_to_tell": 1}}, "all methods": {"on_each_member's_sign": {"agree": 2, "disagree": 0, "too_close_to_tell": 1}, "on_each_pair's_order": {"agree": 0, "disagree": 2, "too_close_to_tell": 1}}, "r²SCAN+rVV10 against rev-vdW-DF2": {"on_each_member's_sign": {"agree": 3, "disagree": 0}, "on_each_pair's_order": {"agree": 2, "disagree": 0, "too_close_to_tell": 1}, "mean_difference": -33.3, "mean_absolute_difference_as_percent_of_the_mean_size": 14.8, "mean_absolute_difference_in_changes_between_members_as_percent_of_their_mean_size": 66.7}, "optB88-vdW against rev-vdW-DF2": {"on_each_member's_sign": {"agree": 3, "disagree": 0}, "on_each_pair's_order": {"agree": 1, "disagree": 0, "too_close_to_tell": 2}, "mean_difference": -8.33, "mean_absolute_difference_as_percent_of_the_mean_size": 11.1, "mean_absolute_difference_in_changes_between_members_as_percent_of_their_mean_size": 100.0}, "RPBE against rev-vdW-DF2": {"on_each_member's_sign": {"agree": 2, "disagree": 0, "too_close_to_tell": 1}, "on_each_pair's_order": {"agree": 0, "disagree": 1, "too_close_to_tell": 2}, "mean_difference": -58.3, "mean_absolute_difference_as_percent_of_the_mean_size": 40.7, "mean_absolute_difference_in_changes_between_members_as_percent_of_their_mean_size": 366.7}}}]}